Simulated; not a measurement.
{"series": "Pairs of In on a site of Si with a defect on a site of Si in silicon, at the charge -2", "what_changes": "the partner", "about": "These values are gathered from the members' own records, and the series may have further members that aren't given here. A pair of members is compared in the methods that have both. The methods disagree on it if two put it in opposite orders, each by more than any stated margin, and it's otherwise too close to tell if one is within that margin. Signs are counted likewise. A percentage is null where the mean size is within the margin. Agreement between methods doesn't show that they're right.", "quantities": [{"quantity": "the relaxation volume with the Fermi level tied to the valence band's edge, in Å³", "methods_and_checks": ["Plane-wave PAW DFT, from supercells' stresses, with each method on its own lattice. Against measurements, and as a share of their mean size, HSE06 missed the volumes of 12 dopants in Si, Ge, GaAs and diamond by 20% on average, the pressure shifts of 16 levels in Si, Ge, GaAs and InP by 19%, and the traceless dipoles of 6 defects in Si and diamond by 26%, with every clear sign right. Most of those levels' shifts are largely the band's own. No other host was checked, and so no oxide or nitride."], "members": [{"member": "Al on a site of Si", "note": "In the search this pair lay above its separated parts at every Fermi level, so it isn't bound, and would last only while they can't move.", "HSE06": 16.5, "DD-r²SCAN": 16.3, "r²SCAN": 16.3}, {"member": "B on a site of Si", "note": "In the search this pair lay above its separated parts at every Fermi level, so it isn't bound, and would last only while they can't move.", "HSE06": -5.9, "DD-r²SCAN": -5.8, "r²SCAN": -5.9}, {"member": "Ga on a site of Si", "note": "In the search this pair lay above its separated parts at every Fermi level, so it isn't bound, and would last only while they can't move.", "HSE06": 14.5, "DD-r²SCAN": 13.9, "r²SCAN": 13.8}], "agreement": {"margin": 0.7, "all methods": {"on_each_member's_sign": {"agree": 3, "disagree": 0}, "on_each_pair's_order": {"agree": 3, "disagree": 0}}, "DD-r²SCAN against HSE06": {"on_each_member's_sign": {"agree": 3, "disagree": 0}, "on_each_pair's_order": {"agree": 3, "disagree": 0}, "mean_difference": -0.233, "mean_absolute_difference_as_percent_of_the_mean_size": 2.4, "mean_absolute_difference_in_changes_between_members_as_percent_of_their_mean_size": 3.1}, "r²SCAN against HSE06": {"on_each_member's_sign": {"agree": 3, "disagree": 0}, "on_each_pair's_order": {"agree": 3, "disagree": 0}, "mean_difference": -0.3, "mean_absolute_difference_as_percent_of_the_mean_size": 2.4, "mean_absolute_difference_in_changes_between_members_as_percent_of_their_mean_size": 3.1}}}]}